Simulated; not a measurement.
{"material": "Fm-3m BaTe(100) on R-3m ScAlCO(01-12)", "family": "junctions of semiconductors and insulators", "design": {"substrate": "ScAlCO", "film": "BaTe", "fit": 1}, "method": "One abrupt interface between two stoichiometric slabs in vacuum, at 0 K, with the film strained to the substrate. Indices are on the axes of each space group's standard setting. Each crystal was relaxed beforehand in r²SCAN+rVV10 in VASP. The learned potential PET-MAD ranked its faces and endings, and with D3 chose the arrangement, and but for magnetic metals and some other magnets set the film's thinning and inner displacements and each slab's far face, which DFT holds as they are. r²SCAN+rVV10 in our DFT code (PAW, 480 eV, dipole correction) relaxed up to 6 Å on each side of the interface, and the same atoms of each slab alone, for up to three pairs of endings. The values are those of the pair with the highest work of separation less the cost of its two cuts, which is the potential's less what the bare slabs gain in DFT. Band edges are those of the unstrained bulk crystals in HSE06, plus any spin–orbit shift from r²SCAN in VASP, lined up by the atoms' potentials in each slab's middle, and followed to the interface along any field there.", "check_against_measurements": {"summary": "The valence offsets were compared with published measurements on 103 pairs, whatever face was measured, and the conduction offsets on 40, many of them derived from measured gaps. They were 0.91 and 0.93 eV off (root mean square). Half of the valence offsets were within 0.38 eV, but 19 missed by over 1 eV, and the worst by 3.9 eV. Sorted afterwards, those with a face that is said to be made neutral by a partly filled plane, or with a warning of a field, did no better than predicting no change, and those with a gap of over 6 eV were about 1.2 eV off. The work and the dipole are unchecked. About a fifth of the library was added after this comparison: most of its magnets, ordered alloys and semimetals, every crystal of over 24 atoms, and those with Pr, Nd or a noble gas.", "properties": {"valence offset": {"bar": "missed, with a mean error in a change of 0.92 eV, against a bar of 0.35 and 1.76 for predicting no change", "least_change_taken_as_resolved": "0.95 eV"}, "conduction offset": {"bar": "missed, with a mean error in a change of 0.70 eV, against a bar of 0.35 and 1.42 for predicting no change", "least_change_taken_as_resolved": "0.95 eV"}}}, "known_limit": "Our DFT code often warns that a k-mesh, which is shifted off Γ, lacks the crystal's symmetry. For 107 bulk crystals with that warning, the HSE06 gaps were within 0.1 eV of VASP's. Its effect on the slabs is untested.", "warnings": ["Nothing tests how far the two crystals would react in time, or whether this interface could be grown. Other faces, endings or oxygen contents can give very different values."], "caution": "Some of these results are doubtful; see the notes after them.", "substrate": {"formula": "ScAlCO", "space_group": "R-3m", "lattice_lengths_A": [3.268, 3.268, 30.049], "face": "(01-12)", "cells_in_the_ending": 1, "outer_planes_before_relaxing": "Al, O at 0.3 Å, C at 0.8 Å, Sc₂ at 1.5 Å (the cut goes through a plane of Al₂O, and leaves it partly filled, with Al)", "on_the_relaxed_bare_face": "each element's outermost atom lies at a depth of 0.0 Å for Al, 0.1 Å for O, 0.4 Å for C and 1.1 Å for Sc", "hse06_gap_eV": 1.17, "r2scan_rvv10_gap_without_spin_orbit_coupling_eV": 0.6, "spin_orbit_coupling_included": false, "bare_ionisation_energy_eV": 3.65, "bare_electron_affinity_eV": 2.48}, "film": {"formula": "BaTe", "space_group": "Fm-3m", "lattice_lengths_A": [7.02, 7.02, 7.02], "face": "(100)", "cells_in_the_ending": 1, "outer_planes_before_relaxing": "BaTe, BaTe at 3.5 Å", "on_the_relaxed_bare_face": "each element's outermost atom lies at a depth of 0.0 Å for Te and 0.1 Å for Ba", "note": "The lattice lengths are the unstrained crystal's, and the bare levels the strained film's.", "hse06_gap_eV": 2.04, "r2scan_rvv10_gap_without_spin_orbit_coupling_eV": 1.92, "spin_orbit_coupling_included": true, "bare_ionisation_energy_eV": 4.58, "bare_electron_affinity_eV": 2.54}, "fit": "4 cells of BaTe(100) on 3 of ScAlCO(01-12), with [01-1] along [2-1-10], in 99.9 Å² and 240 atoms; the film is strained by +2.7% and −1.2% in the plane and +0.1% along its normal", "values": {"valence_offset_eV": -1.34, "conduction_offset_eV": -0.47, "work_of_separation_J_per_m2": 0.59, "shortest_distance_across_A": 2.68, "interface_dipole_eV": -0.42, "alignment": "staggered (type II), with the lower conduction edge in BaTe and the higher valence edge in ScAlCO"}, "standard_errors": {}, "definitions": {"valence_offset_eV": "The film's valence edge less the substrate's.", "conduction_offset_eV": "The film's conduction edge less the substrate's.", "work_of_separation_J_per_m2": "The energy to part the interface into two relaxed slabs, with the film still strained.", "shortest_distance_across_A": "The shortest distance between an atom of the substrate and one of the film.", "interface_dipole_eV": "How far joining raises the film's levels against the substrate's, from where a common vacuum level puts them."}, "search": ["the learned potential PET-MAD, with D3's dispersion, relaxed 32 placings, and has a work of separation of 0.60 J/m² for this one", "ScAlCO ends, before relaxing and in one cell of its face, in Al, O at 0.3 Å, C at 0.8 Å, Sc₂ at 1.5 Å (the cut goes through a plane of Al₂O, and leaves it partly filled, with Al)", "BaTe ends, before relaxing and in one cell of its face, in BaTe, BaTe at 3.5 Å"], "other_endings": [], "bonding": "shortest distance across 2.68 Å (Te–Al, the film's atom first); contacts within 1.17 times their covalent radii and 0.7 Å of both atoms' shortest: Te–Al 2.0 per nm² at 2.68–3.02 Å, Ba–O 2.0 per nm² at 2.88–2.89 Å, Ba–C 2.0 per nm² at 3.35–3.37 Å, Ba–Al 2.0 per nm² at 3.61 Å, Ba–Sc 2.0 per nm² at 3.85–3.86 Å", "structure": {"cell_A": [[9.805, 0.0, 0.0], [0.0, 10.192, 0.0], [0.0, 0.0, 56.0]], "symbols": "Al O C Sc Sc C O Al Al O C Sc Sc C O Al Al O C Sc Sc C O Al Al O C Sc Sc C O Al Al O C Sc Sc C O Al Al O C Sc Sc C O Al Al O C Sc Sc C O Al Al O C Sc Sc C O Al Al O C Sc Sc C O Al Al O C Sc Sc C O Al Al O C Sc Sc C O Al Al O C Sc Sc C O Al Al O C Sc Sc C O Al Al O C Sc Sc C O Al Al O C Sc Sc C O Al Al O C Sc Sc C O Al Al O C Sc Sc C O Al Al O C Sc Sc C O Al Al O C Sc Sc C O Al Al O C Sc Sc C O Al Al O C Sc Sc C O Al Al O C Sc Sc C O Al Al O C Sc Sc C O Al Al O C Sc Sc C O Al Ba Te Ba Te Ba Te Ba Te Ba Te Ba Te Ba Te Ba Te Ba Te Ba Te Ba Te Ba Te Ba Te Ba Te Ba Te Ba Te Ba Te Ba Te Ba Te Ba Te Ba Te Ba Te Ba Te Ba Te", "substrate_atoms": 192, "positions_from_the_learned_potential_A": [[0.0, 9.09, 7.11], [9.8, 7.31, 7.2], [1.63, 9.97, 7.56], [1.63, 6.6, 8.25], [9.8, 1.52, 8.24], [1.63, 2.94, 8.89], [0.0, 5.7, 9.33], [1.63, 9.67, 9.59], [9.8, 3.89, 9.63], [1.63, 7.84, 9.91], [0.0, 0.34, 10.33], [9.81, 6.98, 11.03], [1.63, 1.98, 11.02], [0.0, 3.58, 11.66], [1.63, 6.24, 12.13], [0.0, 10.18, 12.33], [1.63, 4.44, 12.45], [0.0, 8.38, 12.67], [1.63, 0.86, 13.13], [1.63, 7.57, 13.78], [0.0, 2.48, 13.78], [1.63, 4.09, 14.44], [0.0, 6.76, 14.89], [1.63, 0.51, 15.11], [0.0, 4.96, 15.23], [1.63, 8.9, 15.45], [0.0, 1.39, 15.91], [0.0, 8.1, 16.56], [1.63, 3.0, 16.56], [0.0, 4.61, 17.22], [1.63, 7.29, 17.68], [0.0, 1.04, 17.89], [1.63, 5.49, 18.02], [0.0, 9.43, 18.23], [1.63, 1.91, 18.69], [1.63, 8.62, 19.35], [0.0, 3.52, 19.35], [1.63, 5.14, 20.0], [0.0, 7.81, 20.46], [1.63, 1.56, 20.68], [3.27, 6.01, 20.8], [1.63, 9.95, 21.02], [0.0, 2.44, 21.47], [0.0, 9.14, 22.13], [1.63, 4.05, 22.13], [3.27, 5.66, 22.78], [1.63, 8.34, 23.24], [0.01, 2.1, 23.45], [1.63, 6.52, 23.59], [3.26, 0.28, 23.79], [1.64, 2.95, 24.25], [1.63, 9.69, 24.88], [0.0, 4.55, 24.9], [1.63, 6.19, 25.61], [9.79, 8.86, 26.02], [1.63, 2.64, 26.28], [3.27, 7.03, 26.38], [1.63, 0.82, 26.55], [9.8, 3.59, 27.02], [0.02, 10.09, 27.63], [1.63, 4.98, 27.71], [3.31, 6.72, 28.45], [1.64, 9.41, 28.7], [1.64, 7.6, 29.07], [3.27, 9.09, 7.11], [3.27, 7.31, 7.2], [4.9, 9.97, 7.56], [4.9, 6.6, 8.25], [3.27, 1.52, 8.24], [4.9, 2.94, 8.89], [3.27, 5.7, 9.33], [4.9, 9.67, 9.59], [3.27, 3.89, 9.63], [4.9, 7.84, 9.91], [3.27, 0.34, 10.33], [3.27, 6.98, 11.03], [4.9, 1.98, 11.02], [3.27, 3.58, 11.66], [4.9, 6.24, 12.13], [3.27, 10.18, 12.33], [4.9, 4.44, 12.45], [3.27, 8.38, 12.67], [4.9, 0.86, 13.13], [4.9, 7.57, 13.78], [3.27, 2.48, 13.78], [4.9, 4.09, 14.44], [3.27, 6.76, 14.89], [4.9, 0.51, 15.11], [3.27, 4.96, 15.23], [4.9, 8.9, 15.45], [3.27, 1.39, 15.91], [3.27, 8.1, 16.56], [4.9, 3.0, 16.56], [3.27, 4.61, 17.22], [4.9, 7.29, 17.68], [3.27, 1.04, 17.89], [4.9, 5.49, 18.02], [3.27, 9.43, 18.23], [4.9, 1.91, 18.69], [4.9, 8.62, 19.35], [3.27, 3.52, 19.35], [4.9, 5.14, 20.0], [3.27, 7.81, 20.46], [4.9, 1.56, 20.68], [6.54, 6.01, 20.8], [4.9, 9.95, 21.02], [3.27, 2.44, 21.47], [3.27, 9.14, 22.13], [4.9, 4.05, 22.13], [6.54, 5.66, 22.78], [4.9, 8.34, 23.24], [3.26, 2.09, 23.45], [4.9, 6.53, 23.58], [6.54, 0.28, 23.77], [4.9, 2.93, 24.24], [4.91, 9.74, 24.88], [3.26, 4.55, 24.9], [4.89, 6.18, 25.56], [3.28, 8.86, 26.02], [4.9, 2.64, 26.28], [6.54, 7.06, 26.26], [4.9, 0.82, 26.6], [3.27, 3.59, 27.02], [3.24, 10.09, 27.63], [4.94, 5.04, 27.61], [6.54, 6.74, 28.22], [4.87, 9.46, 28.8], [4.98, 7.63, 28.93], [6.54, 9.09, 7.11], [6.54, 7.31, 7.2], [8.17, 9.97, 7.56], [8.17, 6.6, 8.25], [6.54, 1.52, 8.24], [8.17, 2.94, 8.89], [6.54, 5.7, 9.33], [8.17, 9.67, 9.59], [6.54, 3.89, 9.63], [8.17, 7.84, 9.91], [6.54, 0.34, 10.33], [6.54, 6.98, 11.03], [8.17, 1.98, 11.02], [6.54, 3.58, 11.66], [8.17, 6.24, 12.13], [6.54, 10.18, 12.33], [8.17, 4.44, 12.45], [6.54, 8.38, 12.67], [8.17, 0.86, 13.13], [8.17, 7.57, 13.78], [6.54, 2.48, 13.78], [8.17, 4.09, 14.44], [6.54, 6.76, 14.89], [8.17, 0.51, 15.11], [6.54, 4.96, 15.23], [8.17, 8.9, 15.45], [6.54, 1.39, 15.91], [6.54, 8.1, 16.56], [8.17, 3.0, 16.56], [6.54, 4.61, 17.22], [8.17, 7.29, 17.68], [6.54, 1.04, 17.89], [8.17, 5.49, 18.02], [6.54, 9.43, 18.23], [8.17, 1.91, 18.69], [8.17, 8.62, 19.35], [6.54, 3.52, 19.35], [8.17, 5.14, 20.0], [6.54, 7.81, 20.46], [8.17, 1.56, 20.68], [9.81, 6.01, 20.8], [8.17, 9.95, 21.02], [6.54, 2.44, 21.47], [6.54, 9.14, 22.13], [8.17, 4.05, 22.13], [9.81, 5.66, 22.78], [8.17, 8.34, 23.24], [6.54, 2.09, 23.44], [8.18, 6.53, 23.58], [0.01, 0.28, 23.79], [8.17, 2.93, 24.24], [8.17, 9.75, 24.88], [6.54, 4.53, 24.88], [8.18, 6.18, 25.55], [6.54, 8.91, 26.01], [8.17, 2.64, 26.28], [9.8, 7.03, 26.38], [8.17, 0.83, 26.6], [6.54, 3.6, 26.96], [6.53, 10.18, 27.69], [8.13, 5.05, 27.61], [9.77, 6.72, 28.45], [8.2, 9.46, 28.8], [8.1, 7.63, 28.91], [1.61, 2.63, 48.81], [8.96, 5.18, 48.89], [8.96, 5.18, 45.42], [1.6, 2.63, 45.4], [1.6, 2.63, 41.9], [8.95, 5.17, 41.9], [8.95, 5.17, 38.39], [1.6, 2.63, 38.39], [1.6, 2.63, 34.87], [8.96, 5.18, 34.83], [9.05, 5.11, 31.33], [1.61, 2.6, 31.24], [6.51, 2.63, 48.81], [4.06, 5.18, 48.89], [4.06, 5.18, 45.42], [6.5, 2.63, 45.4], [6.5, 2.63, 41.9], [4.05, 5.17, 41.9], [4.05, 5.17, 38.39], [6.5, 2.63, 38.39], [6.51, 2.64, 34.84], [4.06, 5.18, 34.83], [3.97, 5.11, 31.33], [6.51, 2.63, 31.15], [1.61, 7.72, 48.81], [8.96, 0.08, 48.89], [8.96, 0.08, 45.42], [1.6, 7.73, 45.4], [1.6, 7.72, 41.9], [8.95, 0.08, 41.9], [8.95, 0.08, 38.39], [1.6, 7.72, 38.39], [1.6, 7.72, 35.03], [8.94, 0.08, 34.88], [8.94, 0.16, 31.44], [1.61, 7.76, 31.72], [6.51, 7.72, 48.81], [4.06, 0.08, 48.89], [4.06, 0.08, 45.42], [6.5, 7.73, 45.4], [6.5, 7.72, 41.9], [4.05, 0.08, 41.9], [4.05, 0.08, 38.39], [6.5, 7.72, 38.39], [6.51, 7.71, 34.96], [4.07, 0.08, 34.88], [4.09, 0.16, 31.44], [6.51, 7.71, 31.47]], "relaxed_positions_A": [[0.0, 9.09, 7.11], [9.8, 7.31, 7.2], [1.63, 9.97, 7.56], [1.63, 6.6, 8.25], [9.8, 1.52, 8.24], [1.63, 2.94, 8.89], [0.0, 5.7, 9.33], [1.63, 9.67, 9.59], [9.8, 3.89, 9.63], [1.63, 7.84, 9.91], [0.0, 0.34, 10.33], [9.81, 6.98, 11.03], [1.63, 1.98, 11.02], [0.0, 3.58, 11.66], [1.63, 6.24, 12.13], [0.0, 10.18, 12.33], [1.63, 4.44, 12.45], [0.0, 8.38, 12.67], [1.63, 0.86, 13.13], [1.63, 7.57, 13.78], [0.0, 2.48, 13.78], [1.63, 4.09, 14.44], [0.0, 6.76, 14.89], [1.63, 0.51, 15.11], [0.0, 4.96, 15.23], [1.63, 8.9, 15.45], [0.0, 1.39, 15.91], [0.0, 8.1, 16.56], [1.63, 3.0, 16.56], [0.0, 4.61, 17.22], [1.63, 7.29, 17.68], [0.0, 1.04, 17.89], [1.63, 5.49, 18.02], [0.0, 9.43, 18.23], [1.63, 1.91, 18.69], [1.63, 8.62, 19.35], [0.0, 3.52, 19.35], [1.63, 5.14, 20.0], [0.0, 7.81, 20.46], [1.63, 1.56, 20.68], [3.27, 6.01, 20.8], [1.63, 9.95, 21.02], [0.0, 2.44, 21.47], [0.0, 9.14, 22.13], [1.63, 4.05, 22.13], [3.27, 5.66, 22.78], [1.63, 8.34, 23.24], [0.01, 2.09, 23.45], [1.63, 6.53, 23.6], [3.25, 0.27, 23.8], [1.63, 2.97, 24.24], [1.63, 9.65, 24.89], [0.0, 4.54, 24.9], [1.63, 6.19, 25.62], [9.79, 8.86, 26.03], [1.63, 2.63, 26.27], [3.28, 7.04, 26.39], [1.63, 0.82, 26.53], [9.8, 3.57, 27.02], [0.02, 10.15, 27.62], [1.63, 4.99, 27.71], [3.3, 6.71, 28.46], [1.64, 9.41, 28.66], [1.63, 7.61, 29.06], [3.27, 9.09, 7.11], [3.27, 7.31, 7.2], [4.9, 9.97, 7.56], [4.9, 6.6, 8.25], [3.27, 1.52, 8.24], [4.9, 2.94, 8.89], [3.27, 5.7, 9.33], [4.9, 9.67, 9.59], [3.27, 3.89, 9.63], [4.9, 7.84, 9.91], [3.27, 0.34, 10.33], [3.27, 6.98, 11.03], [4.9, 1.98, 11.02], [3.27, 3.58, 11.66], [4.9, 6.24, 12.13], [3.27, 10.18, 12.33], [4.9, 4.44, 12.45], [3.27, 8.38, 12.67], [4.9, 0.86, 13.13], [4.9, 7.57, 13.78], [3.27, 2.48, 13.78], [4.9, 4.09, 14.44], [3.27, 6.76, 14.89], [4.9, 0.51, 15.11], [3.27, 4.96, 15.23], [4.9, 8.9, 15.45], [3.27, 1.39, 15.91], [3.27, 8.1, 16.56], [4.9, 3.0, 16.56], [3.27, 4.61, 17.22], [4.9, 7.29, 17.68], [3.27, 1.04, 17.89], [4.9, 5.49, 18.02], [3.27, 9.43, 18.23], [4.9, 1.91, 18.69], [4.9, 8.62, 19.35], [3.27, 3.52, 19.35], [4.9, 5.14, 20.0], [3.27, 7.81, 20.46], [4.9, 1.56, 20.68], [6.54, 6.01, 20.8], [4.9, 9.95, 21.02], [3.27, 2.44, 21.47], [3.27, 9.14, 22.13], [4.9, 4.05, 22.13], [6.54, 5.66, 22.78], [4.9, 8.34, 23.24], [3.26, 2.09, 23.45], [4.9, 6.53, 23.58], [6.54, 0.28, 23.78], [4.9, 2.94, 24.25], [4.91, 9.73, 24.89], [3.27, 4.54, 24.91], [4.89, 6.17, 25.56], [3.29, 8.86, 26.03], [4.91, 2.63, 26.28], [6.54, 7.05, 26.27], [4.93, 0.81, 26.58], [3.27, 3.57, 27.02], [3.24, 10.15, 27.62], [4.94, 5.05, 27.61], [6.54, 6.76, 28.23], [4.85, 9.47, 28.79], [4.97, 7.65, 28.93], [6.54, 9.09, 7.11], [6.54, 7.31, 7.2], [8.17, 9.97, 7.56], [8.17, 6.6, 8.25], [6.54, 1.52, 8.24], [8.17, 2.94, 8.89], [6.54, 5.7, 9.33], [8.17, 9.67, 9.59], [6.54, 3.89, 9.63], [8.17, 7.84, 9.91], [6.54, 0.34, 10.33], [6.54, 6.98, 11.03], [8.17, 1.98, 11.02], [6.54, 3.58, 11.66], [8.17, 6.24, 12.13], [6.54, 10.18, 12.33], [8.17, 4.44, 12.45], [6.54, 8.38, 12.67], [8.17, 0.86, 13.13], [8.17, 7.57, 13.78], [6.54, 2.48, 13.78], [8.17, 4.09, 14.44], [6.54, 6.76, 14.89], [8.17, 0.51, 15.11], [6.54, 4.96, 15.23], [8.17, 8.9, 15.45], [6.54, 1.39, 15.91], [6.54, 8.1, 16.56], [8.17, 3.0, 16.56], [6.54, 4.61, 17.22], [8.17, 7.29, 17.68], [6.54, 1.04, 17.89], [8.17, 5.49, 18.02], [6.54, 9.43, 18.23], [8.17, 1.91, 18.69], [8.17, 8.62, 19.35], [6.54, 3.52, 19.35], [8.17, 5.14, 20.0], [6.54, 7.81, 20.46], [8.17, 1.56, 20.68], [9.81, 6.01, 20.8], [8.17, 9.95, 21.02], [6.54, 2.44, 21.47], [6.54, 9.14, 22.13], [8.17, 4.05, 22.13], [9.81, 5.66, 22.78], [8.17, 8.34, 23.24], [6.54, 2.09, 23.45], [8.18, 6.53, 23.58], [0.02, 0.27, 23.79], [8.17, 2.94, 24.25], [8.17, 9.73, 24.89], [6.54, 4.53, 24.88], [8.18, 6.17, 25.56], [6.54, 8.89, 26.0], [8.16, 2.63, 26.28], [9.8, 7.04, 26.39], [8.15, 0.81, 26.58], [6.54, 3.6, 26.98], [6.54, 10.12, 27.67], [8.14, 5.05, 27.6], [9.77, 6.71, 28.45], [8.22, 9.47, 28.8], [8.11, 7.65, 28.92], [1.61, 2.65, 48.85], [8.96, 5.2, 48.93], [8.97, 5.2, 45.46], [1.61, 2.65, 45.44], [1.6, 2.64, 41.95], [8.96, 5.19, 41.95], [8.96, 5.19, 38.43], [1.6, 2.64, 38.43], [1.61, 2.65, 34.89], [8.96, 5.19, 34.89], [9.03, 5.14, 31.35], [1.61, 2.63, 31.3], [6.51, 2.65, 48.85], [4.06, 5.2, 48.93], [4.06, 5.2, 45.46], [6.51, 2.65, 45.44], [6.51, 2.64, 41.95], [4.06, 5.19, 41.95], [4.06, 5.19, 38.43], [6.51, 2.64, 38.43], [6.51, 2.66, 34.88], [4.05, 5.19, 34.89], [3.99, 5.15, 31.35], [6.51, 2.65, 31.31], [1.61, 7.74, 48.85], [8.96, 0.1, 48.93], [8.97, 0.1, 45.46], [1.61, 7.75, 45.44], [1.6, 7.74, 41.95], [8.96, 0.1, 41.95], [8.96, 0.1, 38.43], [1.6, 7.74, 38.43], [1.61, 7.74, 35.05], [8.95, 0.1, 34.92], [8.94, 0.17, 31.44], [1.61, 7.78, 31.74], [6.51, 7.74, 48.85], [4.06, 0.1, 48.93], [4.06, 0.1, 45.46], [6.51, 7.75, 45.44], [6.51, 7.74, 41.95], [4.06, 0.1, 41.95], [4.06, 0.1, 38.43], [6.51, 7.74, 38.43], [6.51, 7.73, 34.98], [4.06, 0.1, 34.92], [4.08, 0.16, 31.43], [6.51, 7.75, 31.52]], "largest_force_eV_per_A": 0.057}, "notes_on_the_results": {"warnings": ["ScAlCO's bare levels, and so the dipole, are those of its partly filled plane, and may be far from a real surface's. So may the line-up, where the crystals hardly bond."]}, "run_times": ["structure search with the learned potential PET-MAD and D3 (240 atoms): 465 s on 16 vCPUs (AMD EPYC).", "r²SCAN+rVV10 potentials and edges of a bulk crystal in our DFT code, 2 runs (2 to 8 atoms): 5 to 9 s each on 16 vCPUs (AMD EPYC).", "HSE06 band edges of a bulk crystal in our DFT code, 2 runs (2 to 8 atoms): 6 to 9 s each on 16 vCPUs (AMD EPYC).", "r²SCAN+rVV10 relaxation of a slab in our DFT code, 3 runs (48 to 240 atoms): 23 to 693 s each on 16 vCPUs (AMD EPYC, Intel Xeon).", "r²SCAN+rVV10 single point of a slab in our DFT code, 3 runs (48 to 240 atoms): 22 to 391 s each on 16 vCPUs (Intel Xeon)."]}